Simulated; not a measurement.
{"material": "P6₃mc CdS(11-20) on F-43m ScAuSn(110)", "family": "junctions of semiconductors and insulators", "design": {"substrate": "ScAuSn", "film": "CdS", "fit": 1}, "method": "One abrupt interface between two stoichiometric slabs in vacuum, at 0 K, with the film strained to the substrate. Indices are on the axes of each space group's standard setting. Each crystal was relaxed beforehand in r²SCAN+rVV10 in VASP. The learned potential PET-MAD ranked its faces and endings, and with D3 chose the arrangement, and but for magnetic metals and some other magnets set the film's thinning and inner displacements and each slab's far face, which DFT holds as they are. r²SCAN+rVV10 in our DFT code (PAW, 480 eV, dipole correction) relaxed up to 6 Å on each side of the interface, and the same atoms of each slab alone, for up to three pairs of endings. The values are those of the pair with the highest work of separation less the cost of its two cuts, which is the potential's less what the bare slabs gain in DFT. Band edges are those of the unstrained bulk crystals in HSE06, plus any spin–orbit shift from r²SCAN in VASP, lined up by the atoms' potentials in each slab's middle, and followed to the interface along any field there.", "check_against_measurements": {"summary": "The valence offsets were compared with published measurements on 103 pairs, whatever face was measured, and the conduction offsets on 40, many of them derived from measured gaps. They were 0.91 and 0.93 eV off (root mean square). Half of the valence offsets were within 0.38 eV, but 19 missed by over 1 eV, and the worst by 3.9 eV. Sorted afterwards, those with a face that is said to be made neutral by a partly filled plane, or with a warning of a field, did no better than predicting no change, and those with a gap of over 6 eV were about 1.2 eV off. The work and the dipole are unchecked. About a fifth of the library was added after this comparison: most of its magnets, ordered alloys and semimetals, every crystal of over 24 atoms, and those with Pr, Nd or a noble gas.", "properties": {"valence offset": {"bar": "missed, with a mean error in a change of 0.92 eV, against a bar of 0.35 and 1.76 for predicting no change", "least_change_taken_as_resolved": "0.95 eV"}, "conduction offset": {"bar": "missed, with a mean error in a change of 0.70 eV, against a bar of 0.35 and 1.42 for predicting no change", "least_change_taken_as_resolved": "0.95 eV"}}}, "known_limit": "Our DFT code often warns that a k-mesh, which is shifted off Γ, lacks the crystal's symmetry. For 107 bulk crystals with that warning, the HSE06 gaps were within 0.1 eV of VASP's. Its effect on the slabs is untested.", "warnings": ["Nothing tests how far the two crystals would react in time, or whether this interface could be grown. Other faces, endings or oxygen contents can give very different values."], "caution": "Some of these results are doubtful; see the notes after them.", "substrate": {"formula": "ScAuSn", "space_group": "F-43m", "lattice_lengths_A": [6.45, 6.45, 6.45], "face": "(110)", "cells_in_the_ending": 1, "outer_planes_before_relaxing": "ScAuSn, ScAuSn at 2.3 Å", "on_the_relaxed_bare_face": "each element's outermost atom lies at a depth of 0.0 Å for Sn, 0.3 Å for Sc and 0.3 Å for Au", "hse06_gap_eV": 0.16, "r2scan_rvv10_gap_without_spin_orbit_coupling_eV": 0.22, "spin_orbit_coupling_included": true, "bare_ionisation_energy_eV": 4.17, "bare_electron_affinity_eV": 4.01}, "film": {"formula": "CdS", "space_group": "P6_3mc", "lattice_lengths_A": [4.149, 4.149, 6.761], "face": "(11-20)", "cells_in_the_ending": 1, "outer_planes_before_relaxing": "Cd₂S₂, Cd₂S₂ at 2.1 Å", "on_the_relaxed_bare_face": "each element's outermost atom lies at a depth of 0.0 Å for S and 0.6 Å for Cd", "note": "The lattice lengths are the unstrained crystal's, and the bare levels the strained film's.", "hse06_gap_eV": 2.19, "r2scan_rvv10_gap_without_spin_orbit_coupling_eV": 1.59, "spin_orbit_coupling_included": true, "bare_ionisation_energy_eV": 6.54, "bare_electron_affinity_eV": 4.35}, "fit": "2 cells of CdS(11-20) on 3 of ScAuSn(110), with [0001] along [001], in 88.2 Å² and 162 atoms; the film is strained by −4.6% and −4.8% in the plane and +5.9% along its normal", "values": {"valence_offset_eV": -1.9, "conduction_offset_eV": 0.14, "work_of_separation_J_per_m2": 1.43, "shortest_distance_across_A": 2.49, "interface_dipole_eV": 0.48, "alignment": "between types I and II, as the two conduction edges are nearly level"}, "standard_errors": {}, "definitions": {"valence_offset_eV": "The film's valence edge less the substrate's.", "conduction_offset_eV": "The film's conduction edge less the substrate's.", "work_of_separation_J_per_m2": "The energy to part the interface into two relaxed slabs, with the film still strained.", "shortest_distance_across_A": "The shortest distance between an atom of the substrate and one of the film.", "interface_dipole_eV": "How far joining raises the film's levels against the substrate's, from where a common vacuum level puts them."}, "search": ["the learned potential PET-MAD, with D3's dispersion, relaxed 32 placings, and has a work of separation of 1.41 J/m² for this one", "ScAuSn ends, before relaxing and in one cell of its face, in ScAuSn, ScAuSn at 2.3 Å", "CdS ends, before relaxing and in one cell of its face, in Cd₂S₂, Cd₂S₂ at 2.1 Å"], "other_endings": [], "bonding": "shortest distance across 2.49 Å (S–Sc, the film's atom first); contacts within 1.17 times their covalent radii and 0.7 Å of both atoms' shortest: S–Sc 6.8 per nm² at 2.49–2.84 Å, S–Au 2.3 per nm² at 2.60 Å, S–Sn 1.1 per nm² at 2.66 Å, Cd–Au 2.3 per nm² at 2.77–2.80 Å, Cd–Sn 3.4 per nm² at 2.78–3.27 Å, Cd–Sc 2.3 per nm² at 3.06–3.16 Å", "structure": {"cell_A": [[0.0, 6.45, 0.0], [-13.682, 0.0, 0.0], [0.0, 0.0, 53.76]], "symbols": "Sc Au Sn Sc Au Sn Sc Au Sn Sc Au Sn Sc Au Sn Sc Au Sn Sc Au Sn Sc Au Sn Sc Au Sn Sc Au Sn Sc Au Sn Sc Au Sn Sc Au Sn Sc Au Sn Sc Au Sn Sc Au Sn Sc Au Sn Sc Au Sn Sc Au Sn Sc Au Sn Sc Au Sn Sc Au Sn Sc Au Sn Sc Au Sn Sc Au Sn Sc Au Sn Sc Au Sn Sc Au Sn Sc Au Sn Sc Au Sn Cd Cd S S Cd Cd S S Cd Cd S S Cd Cd S S Cd Cd S S Cd Cd S S Cd Cd S S Cd Cd S S Cd Cd S S Cd Cd S S Cd Cd S S Cd Cd S S Cd Cd S S Cd Cd S S Cd Cd S S Cd Cd S S Cd Cd S S Cd Cd S S", "substrate_atoms": 90, "positions_from_the_learned_potential_A": [[-6.84, 3.28, 6.86], [-9.12, 4.96, 6.81], [-6.85, 0.13, 6.52], [-9.12, 0.0, 9.02], [-6.84, 1.58, 9.05], [-9.12, 3.2, 9.03], [-6.84, 3.22, 11.32], [-9.12, 4.84, 11.32], [-6.84, 0.0, 11.32], [-4.56, 0.0, 13.6], [-6.84, 1.61, 13.6], [-9.12, 3.22, 13.6], [-6.84, 3.22, 15.88], [-4.56, 4.84, 15.88], [-6.84, 0.0, 15.88], [-9.12, 0.0, 18.16], [-6.84, 1.61, 18.16], [-4.56, 3.22, 18.16], [-6.84, 3.22, 20.44], [-9.12, 4.84, 20.44], [-6.84, 0.0, 20.44], [-9.12, 0.0, 22.72], [-6.84, 1.61, 22.72], [-9.12, 3.22, 22.72], [-6.83, 3.29, 24.96], [-9.1, 4.9, 24.98], [-6.82, 0.03, 24.94], [-9.12, 6.37, 27.39], [-6.82, 1.74, 27.13], [-9.14, 3.21, 27.17], [-2.28, 3.28, 6.86], [-4.56, 4.96, 6.81], [-2.29, 0.13, 6.52], [-4.56, 0.0, 9.02], [-2.28, 1.58, 9.05], [-4.56, 3.2, 9.03], [-2.28, 3.22, 11.32], [-4.56, 4.84, 11.32], [-2.28, 0.0, 11.32], [-0.0, 0.0, 13.6], [-2.28, 1.61, 13.6], [-4.56, 3.22, 13.6], [-2.28, 3.22, 15.88], [-0.0, 4.84, 15.88], [-2.28, 0.0, 15.88], [-4.56, 0.0, 18.16], [-2.28, 1.61, 18.16], [-0.0, 3.22, 18.16], [-2.28, 3.22, 20.44], [-4.56, 4.84, 20.44], [-2.28, 0.0, 20.44], [-4.56, 0.0, 22.72], [-2.28, 1.61, 22.72], [-4.56, 3.22, 22.72], [-2.3, 3.21, 24.97], [-4.58, 4.86, 25.02], [-2.27, 6.35, 24.97], [-4.71, 6.36, 27.5], [-2.22, 1.46, 27.12], [-4.46, 3.14, 27.22], [-11.4, 3.28, 6.86], [-0.0, 4.96, 6.81], [-11.41, 0.13, 6.52], [-13.68, 0.0, 9.02], [-11.4, 1.58, 9.05], [-0.0, 3.2, 9.03], [-11.4, 3.22, 11.32], [0.0, 4.84, 11.32], [-11.4, 0.0, 11.32], [-9.12, 0.0, 13.6], [-11.4, 1.61, 13.6], [0.0, 3.22, 13.6], [-11.4, 3.22, 15.88], [-9.12, 4.84, 15.88], [-11.4, 0.0, 15.88], [0.0, 0.0, 18.16], [-11.4, 1.61, 18.16], [-9.12, 3.22, 18.16], [-11.4, 3.22, 20.44], [0.0, 4.84, 20.44], [-11.4, 0.0, 20.44], [0.0, 0.0, 22.72], [-11.4, 1.61, 22.72], [0.0, 3.22, 22.72], [-11.38, 3.26, 24.96], [-13.68, 4.8, 25.06], [-11.42, 6.43, 24.99], [-13.46, 6.27, 27.48], [-11.38, 1.71, 27.15], [-0.05, 3.02, 27.3], [-8.43, 1.6, 46.63], [-9.89, 4.83, 46.62], [-7.73, 3.86, 47.24], [-10.59, 0.63, 47.23], [-11.48, 1.23, 44.97], [-6.84, 4.46, 44.97], [-11.26, 3.76, 44.83], [-7.06, 0.54, 44.83], [-8.05, 1.27, 42.64], [-10.27, 4.5, 42.64], [-7.86, 3.79, 42.72], [-10.46, 0.56, 42.72], [-11.43, 1.25, 40.49], [-6.9, 4.48, 40.49], [-11.33, 3.77, 40.49], [-6.99, 0.55, 40.49], [-8.01, 1.25, 38.29], [-10.33, 4.48, 38.3], [-7.91, 3.77, 38.29], [-10.41, 0.55, 38.29], [-11.43, 1.25, 36.1], [-6.9, 4.48, 36.1], [-11.33, 3.77, 36.1], [-6.99, 0.55, 36.1], [-8.15, 1.28, 34.02], [-10.24, 4.45, 33.94], [-7.85, 3.78, 33.89], [-10.54, 0.51, 33.82], [-11.31, 1.17, 31.48], [-7.02, 4.44, 31.49], [-11.16, 3.69, 31.66], [-7.27, 0.49, 31.81], [-7.4, 2.22, 29.85], [-9.62, 4.21, 29.74], [-7.0, 6.05, 28.57], [-11.04, 0.06, 29.14], [-1.59, 1.6, 46.63], [-3.05, 4.83, 46.62], [-0.89, 3.86, 47.24], [-3.75, 0.63, 47.23], [-4.64, 1.23, 44.97], [-13.68, 4.46, 44.97], [-4.42, 3.76, 44.83], [-0.22, 0.54, 44.83], [-1.21, 1.27, 42.64], [-3.43, 4.5, 42.64], [-1.02, 3.79, 42.72], [-3.62, 0.56, 42.72], [-4.59, 1.25, 40.49], [-0.06, 4.48, 40.49], [-4.49, 3.77, 40.49], [-0.15, 0.55, 40.49], [-1.17, 1.25, 38.29], [-3.48, 4.48, 38.3], [-1.07, 3.77, 38.29], [-3.57, 0.55, 38.29], [-4.59, 1.25, 36.1], [-0.06, 4.48, 36.1], [-4.49, 3.77, 36.1], [-0.15, 0.55, 36.1], [-1.14, 1.35, 33.96], [-3.43, 4.45, 33.93], [-0.98, 3.86, 33.8], [-3.52, 0.53, 33.96], [-4.88, 1.2, 32.0], [-13.5, 4.6, 31.67], [-4.52, 3.7, 31.79], [-0.13, 0.7, 31.74], [-1.42, 1.09, 29.69], [-3.52, 4.28, 29.56], [-0.74, 4.59, 29.2], [-3.84, 0.39, 29.81]], "relaxed_positions_A": [[-6.84, 3.28, 6.86], [-9.12, 4.96, 6.81], [-6.85, 0.13, 6.52], [-9.12, 0.0, 9.02], [-6.84, 1.58, 9.05], [-9.12, 3.2, 9.03], [-6.84, 3.22, 11.32], [-9.12, 4.84, 11.32], [-6.84, 0.0, 11.32], [-4.56, 0.0, 13.6], [-6.84, 1.61, 13.6], [-9.12, 3.22, 13.6], [-6.84, 3.22, 15.88], [-4.56, 4.84, 15.88], [-6.84, 0.0, 15.88], [-9.12, 0.0, 18.16], [-6.84, 1.61, 18.16], [-4.56, 3.22, 18.16], [-6.84, 3.22, 20.44], [-9.12, 4.84, 20.44], [-6.84, 0.0, 20.44], [-9.12, 0.0, 22.72], [-6.84, 1.61, 22.72], [-9.12, 3.22, 22.72], [-6.85, 3.27, 24.99], [-9.13, 4.87, 24.97], [-6.85, 0.03, 24.96], [-9.13, 6.34, 27.39], [-6.88, 1.72, 27.14], [-9.15, 3.23, 27.22], [-2.28, 3.28, 6.86], [-4.56, 4.96, 6.81], [-2.29, 0.13, 6.52], [-4.56, 0.0, 9.02], [-2.28, 1.58, 9.05], [-4.56, 3.2, 9.03], [-2.28, 3.22, 11.32], [-4.56, 4.84, 11.32], [-2.28, 0.0, 11.32], [0.0, 0.0, 13.6], [-2.28, 1.61, 13.6], [-4.56, 3.22, 13.6], [-2.28, 3.22, 15.88], [0.0, 4.84, 15.88], [-2.28, 0.0, 15.88], [-4.56, 0.0, 18.16], [-2.28, 1.61, 18.16], [0.0, 3.22, 18.16], [-2.28, 3.22, 20.44], [-4.56, 4.84, 20.44], [-2.28, 0.0, 20.44], [-4.56, 0.0, 22.72], [-2.28, 1.61, 22.72], [-4.56, 3.22, 22.72], [-2.33, 3.2, 25.0], [-4.59, 4.85, 25.0], [-2.27, 6.36, 25.0], [-4.78, 6.34, 27.46], [-2.29, 1.5, 27.14], [-4.54, 3.17, 27.26], [-11.4, 3.28, 6.86], [-0.0, 4.96, 6.81], [-11.41, 0.13, 6.52], [-13.68, 0.0, 9.02], [-11.4, 1.58, 9.05], [-0.0, 3.2, 9.03], [-11.4, 3.22, 11.32], [0.0, 4.84, 11.32], [-11.4, 0.0, 11.32], [-9.12, 0.0, 13.6], [-11.4, 1.61, 13.6], [0.0, 3.22, 13.6], [-11.4, 3.22, 15.88], [-9.12, 4.84, 15.88], [-11.4, 0.0, 15.88], [0.0, 0.0, 18.16], [-11.4, 1.61, 18.16], [-9.12, 3.22, 18.16], [-11.4, 3.22, 20.44], [0.0, 4.84, 20.44], [-11.4, 0.0, 20.44], [0.0, 0.0, 22.72], [-11.4, 1.61, 22.72], [0.0, 3.22, 22.72], [-11.4, 3.24, 24.99], [-13.69, 4.79, 25.07], [-11.42, 6.42, 24.98], [-13.42, 6.22, 27.53], [-11.37, 1.68, 27.14], [-0.03, 2.97, 27.29], [-8.39, 1.62, 46.64], [-9.85, 4.84, 46.64], [-7.69, 3.87, 47.25], [-10.55, 0.65, 47.25], [-11.44, 1.24, 44.98], [-6.8, 4.47, 44.99], [-11.22, 3.78, 44.85], [-7.02, 0.55, 44.85], [-8.01, 1.29, 42.66], [-10.23, 4.51, 42.65], [-7.82, 3.8, 42.74], [-10.42, 0.58, 42.73], [-11.39, 1.26, 40.51], [-6.86, 4.49, 40.51], [-11.29, 3.78, 40.51], [-6.95, 0.56, 40.51], [-7.97, 1.26, 38.31], [-10.28, 4.49, 38.31], [-7.87, 3.78, 38.31], [-10.37, 0.56, 38.31], [-11.39, 1.26, 36.11], [-6.86, 4.49, 36.11], [-11.29, 3.78, 36.11], [-6.95, 0.56, 36.11], [-8.12, 1.29, 34.02], [-10.23, 4.46, 33.92], [-7.82, 3.78, 33.93], [-10.52, 0.52, 33.82], [-11.29, 1.19, 31.46], [-6.99, 4.42, 31.51], [-11.15, 3.72, 31.64], [-7.19, 0.48, 31.84], [-7.34, 2.2, 29.86], [-9.42, 4.24, 29.83], [-6.99, 6.03, 28.62], [-11.08, 0.03, 29.13], [-1.55, 1.62, 46.64], [-3.01, 4.84, 46.64], [-0.85, 3.87, 47.25], [-3.71, 0.65, 47.25], [-4.6, 1.24, 44.98], [-13.64, 4.47, 44.99], [-4.38, 3.78, 44.85], [-0.18, 0.55, 44.85], [-1.17, 1.29, 42.66], [-3.38, 4.51, 42.65], [-0.98, 3.8, 42.74], [-3.58, 0.58, 42.73], [-4.55, 1.26, 40.51], [-0.02, 4.49, 40.51], [-4.45, 3.78, 40.51], [-0.1, 0.56, 40.51], [-1.13, 1.26, 38.31], [-3.44, 4.49, 38.31], [-1.03, 3.78, 38.31], [-3.53, 0.56, 38.31], [-4.55, 1.26, 36.11], [-0.02, 4.49, 36.11], [-4.45, 3.78, 36.11], [-0.1, 0.56, 36.11], [-1.12, 1.38, 33.98], [-3.39, 4.48, 33.94], [-0.94, 3.89, 33.82], [-3.49, 0.55, 33.96], [-4.82, 1.22, 31.96], [-13.49, 4.63, 31.65], [-4.47, 3.73, 31.8], [-0.09, 0.72, 31.79], [-1.33, 1.2, 29.71], [-3.52, 4.35, 29.56], [-0.78, 4.63, 29.23], [-3.75, 0.49, 29.71]], "largest_force_eV_per_A": 0.04}, "notes_on_the_results": {"warnings": ["The joined cell has next to no gap in r²SCAN, so the offsets depend on how the states there are filled.", "The joined cell has rearranged, moving an atom of S in CdS by 2.6 Å, and another search could end elsewhere."]}, "run_times": ["structure search with the learned potential PET-MAD and D3 (162 atoms): 308 s on 16 vCPUs (AMD EPYC).", "r²SCAN+rVV10 potentials and edges of a bulk crystal in our DFT code, 2 runs (3 to 4 atoms): 4 to 5 s each on 16 vCPUs (AMD EPYC, Intel Xeon).", "HSE06 band edges of a bulk crystal in our DFT code, 2 runs (3 to 4 atoms): 10 to 23 s each on 16 vCPUs (AMD EPYC, Intel Xeon).", "r²SCAN+rVV10 relaxation of a slab in our DFT code, 3 runs (72 to 162 atoms): 89 to 1,214 s each on 16 vCPUs (AMD EPYC, Intel Xeon).", "r²SCAN+rVV10 single point of a slab in our DFT code, 3 runs (72 to 162 atoms): 41 to 355 s each on 16 vCPUs (AMD EPYC)."]}